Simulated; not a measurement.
{"formula": "SrMg3GeN4", "space_group": "I4_1/a", "property": "band gap", "method": {"name": "HSE06, without phonons or spin–orbit coupling, but for the values that name the coupling", "program": "dft", "known_error": "In our tests on 150 semiconductors to which it gave 1 to 4 eV, HSE06 missed the measured gap by 0.3 eV on average, and was up to about 1 eV too narrow in ionic ones."}, "notes": ["HSE06's band edges were sought on its k-mesh, at points where the ground state's bands lie at or near their edges, and where its own levels pointed to a narrower gap. So a place that symmetry doesn't fix is usually taken from those bands, and is only rough.", "Coordinates of k are in the reciprocal axes of the conventional cell."], "values": {"band_gap_eV": 3.42, "gap_type": "indirect", "valence_top_at": "near k = (0, 0, 0.83)", "conduction_bottom_at": "Γ", "least_direct_gap_eV": 3.53, "least_direct_gap_at": "Γ", "band_gap_with_spin_orbit_eV": 3.42}, "structure": {"origin_choice": 2, "cell": {"a": 11.748, "c": 13.62}, "sites": [["Sr", "16f", 0.2417, 0.0061, 0.3192], ["Mg", "16f", 0.0108, 0.3975, 0.8177], ["Mg", "16f", 0.0225, 0.4096, 0.5605], ["Mg", "16f", 0.0257, 0.4066, 0.0625], ["Ge", "16f", 0.0314, 0.4221, 0.3083], ["N", "16f", 0.056, 0.091, 0.4238], ["N", "16f", 0.0615, 0.0777, 0.1955], ["N", "16f", 0.0793, 0.0771, 0.6856], ["N", "16f", 0.087, 0.0839, 0.945]], "relaxed_in": "r²SCAN", "starting_structure": "a guess, made by putting other elements into another crystal's structure, and relaxing or resizing it with learned potentials"}, "ground_state": {"method": "r²SCAN", "program": "dft", "energy_above_hull_meV_per_atom": 0, "band_gap_eV": 2.79, "magnetic_order": "none"}, "notes_on_the_results": {"notes": ["Spin–orbit coupling doesn't change the gap in r²SCAN on this structure, and so is taken not to change HSE06's."]}, "run_times": {"this_property": ["HSE06 single point with band energies (72 atoms, 2×2×2 k-mesh, bands at 2 k-points): 62 s on 32 vCPUs (Intel Xeon).", "r²SCAN+SOC single point with band energies (72 atoms, 16 k-points, with a search for the band edges over many further k-points): 77 s on 16 vCPUs (Intel Xeon).", "Together these used 54 vCPU-minutes.", "Of these, the runs added for a study of the band edges with spin–orbit coupling (methods run: r²SCAN+SOC) used 21 vCPU-minutes.", "A calculation may also rest on runs that weren't added for it."]}}